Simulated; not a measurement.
{"series": "Selective deposition: MoCl₅ [molybdenum pentachloride] on a layer of HBpin [pinacolborane] on each surface", "what_changes": "the surface", "about": "These values are gathered from the members' own records, and the series may have further members that aren't given here. A pair of members is compared in the methods that have both. The methods disagree on it if two put it in opposite orders, each by more than any stated margin, and it's otherwise too close to tell if one is within that margin. Signs are counted likewise. A percentage is null where the mean size is within the margin. Agreement between methods doesn't show that they're right.", "quantities": [{"quantity": "the whole precursor's adsorption energy on the full layer, in eV", "methods_and_checks": ["Plane-wave PAW DFT on slabs in the DFT code. Learned potentials proposed the structures, r²SCAN+rVV10 converged them, and any other method is a single point on those. Energies have no zero-point terms. Each member has the fastest of its searched reactions, by transition-state theory at 250 °C and 10 Pa, so the sort can change along the series. A product can fall back until its by-product leaves, or until a further step uses it up, which is assumed to take a second. An H atom that splits off an arriving molecule on a metal is assumed not to return. The layer is one packing in a small periodic cell, on an ideal slab, and a missing molecule repeats in every cell. A real layer has a range of gaps, and boundaries and dirt, and can spread aside to make room. A co-reactant can also change it, as by hydrolysing a silane's remaining ligands. So these numbers don't say whether a real film grows. No barrier in a layer has been checked against a measurement. Forty cases on layers were searched again, from another seed and with twice the effort. In r²SCAN+rVV10, 76 bound states moved by 0.06 eV on average (5% of the binding), and three were lower by 0.2 to 0.9 eV. 126 reactions' tops moved by 0.15 eV (13% of their mean distance from the gas's level): 12 were lower by 0.2 to 1.3 eV, and 14 higher by 0.2 to 1.0. So the fastest rate at 250 °C moved over a hundredfold on 17 of 75 faces. Both searches share their potentials and their rules for sites, and can miss the same path. These are calculated steps on ideal slabs, and no forecast of whether or where a film grows, even where the methods agree. A rule that we built on such steps called 22 of 50 published cases of selective deposition rightly (44%), where always saying “no selectivity” gets 25."], "members": [{"member": "amorphous Al₂O₃ with 7.2 OH per nm²", "r²SCAN+rVV10": -0.67, "rev-vdW-DF2": -0.61, "optB88-vdW": -0.89, "HSE06-D3(BJ)": -0.79}, {"member": "amorphous SiO₂ with 4.1 OH per nm²", "r²SCAN+rVV10": -0.62, "rev-vdW-DF2": -0.59, "optB88-vdW": -0.86, "HSE06-D3(BJ)": -0.75}, {"member": "amorphous Si₃N₄ with 4.3 NH₂ and 4.3 NH per nm²", "r²SCAN+rVV10": -0.92, "rev-vdW-DF2": -0.77, "optB88-vdW": -1.1, "HSE06-D3(BJ)": -0.78}, {"member": "bare Mo(110)", "note": "It's held by a transfer of charge, with no bond, and so this depends on its coverage.", "r²SCAN+rVV10": -2.3, "rev-vdW-DF2": -1.84, "optB88-vdW": -2.12}]}, {"quantity": "the energy of the fastest reaction's top on the full layer, from the reactants, in eV", "methods_and_checks": ["Plane-wave PAW DFT on slabs in the DFT code. Learned potentials proposed the structures, r²SCAN+rVV10 converged them, and any other method is a single point on those. Energies have no zero-point terms. Each member has the fastest of its searched reactions, by transition-state theory at 250 °C and 10 Pa, so the sort can change along the series. A product can fall back until its by-product leaves, or until a further step uses it up, which is assumed to take a second. An H atom that splits off an arriving molecule on a metal is assumed not to return. The layer is one packing in a small periodic cell, on an ideal slab, and a missing molecule repeats in every cell. A real layer has a range of gaps, and boundaries and dirt, and can spread aside to make room. A co-reactant can also change it, as by hydrolysing a silane's remaining ligands. So these numbers don't say whether a real film grows. No barrier in a layer has been checked against a measurement. Forty cases on layers were searched again, from another seed and with twice the effort. In r²SCAN+rVV10, 76 bound states moved by 0.06 eV on average (5% of the binding), and three were lower by 0.2 to 0.9 eV. 126 reactions' tops moved by 0.15 eV (13% of their mean distance from the gas's level): 12 were lower by 0.2 to 1.3 eV, and 14 higher by 0.2 to 1.0. So the fastest rate at 250 °C moved over a hundredfold on 17 of 75 faces. Both searches share their potentials and their rules for sites, and can miss the same path. These are calculated steps on ideal slabs, and no forecast of whether or where a film grows, even where the methods agree. A rule that we built on such steps called 22 of 50 published cases of selective deposition rightly (44%), where always saying “no selectivity” gets 25."], "members": [{"member": "amorphous Al₂O₃ with 7.2 OH per nm²", "note": "O–H* + MoCl₅ → O–MoCl₄* + HCl. Somewhere on its path other bonds changed too, or an inhibitor was pushed up.", "r²SCAN+rVV10": 0.21, "rev-vdW-DF2": 0.52, "optB88-vdW": 0.2, "HSE06-D3(BJ)": 0.24}, {"member": "amorphous SiO₂ with 4.1 OH per nm²", "note": "O–[C₆H₁₂BO₂]* + MoCl₅ → O–MoCl₄* + [C₆H₁₂BO₂]Cl, where the inhibitor's group is in square brackets.", "r²SCAN+rVV10": 1.46, "rev-vdW-DF2": 1.6, "optB88-vdW": 1.22, "HSE06-D3(BJ)": 1.49}, {"member": "amorphous Si₃N₄ with 4.3 NH₂ and 4.3 NH per nm²", "note": "N–H* + MoCl₅ → N–MoCl₄* + HCl. Somewhere on its path other bonds changed too, or an inhibitor was pushed up.", "r²SCAN+rVV10": 0.14, "rev-vdW-DF2": 0.25, "optB88-vdW": -0.09, "HSE06-D3(BJ)": 0.15}, {"member": "bare Mo(110)", "note": "[C₆H₁₂BO₂]* + MoCl₅ → Cl* + [C₆H₁₂BO₂]MoCl₄*, where the inhibitor's group is in square brackets. Its top is a constrained structure, and no saddle.", "r²SCAN+rVV10": -1.42, "rev-vdW-DF2": -0.46, "optB88-vdW": -0.73}]}, {"quantity": "the whole precursor's adsorption energy on the layer with one molecule missing, in eV", "methods_and_checks": ["Plane-wave PAW DFT on slabs in the DFT code. Learned potentials proposed the structures, r²SCAN+rVV10 converged them, and any other method is a single point on those. Energies have no zero-point terms. Each member has the fastest of its searched reactions, by transition-state theory at 250 °C and 10 Pa, so the sort can change along the series. A product can fall back until its by-product leaves, or until a further step uses it up, which is assumed to take a second. An H atom that splits off an arriving molecule on a metal is assumed not to return. The layer is one packing in a small periodic cell, on an ideal slab, and a missing molecule repeats in every cell. A real layer has a range of gaps, and boundaries and dirt, and can spread aside to make room. A co-reactant can also change it, as by hydrolysing a silane's remaining ligands. So these numbers don't say whether a real film grows. No barrier in a layer has been checked against a measurement. Forty cases on layers were searched again, from another seed and with twice the effort. In r²SCAN+rVV10, 76 bound states moved by 0.06 eV on average (5% of the binding), and three were lower by 0.2 to 0.9 eV. 126 reactions' tops moved by 0.15 eV (13% of their mean distance from the gas's level): 12 were lower by 0.2 to 1.3 eV, and 14 higher by 0.2 to 1.0. So the fastest rate at 250 °C moved over a hundredfold on 17 of 75 faces. Both searches share their potentials and their rules for sites, and can miss the same path. These are calculated steps on ideal slabs, and no forecast of whether or where a film grows, even where the methods agree. A rule that we built on such steps called 22 of 50 published cases of selective deposition rightly (44%), where always saying “no selectivity” gets 25."], "members": [{"member": "amorphous Al₂O₃ with 7.2 OH per nm²", "r²SCAN+rVV10": -1.4, "rev-vdW-DF2": -1.07, "optB88-vdW": -1.4, "HSE06-D3(BJ)": -1.47}, {"member": "amorphous SiO₂ with 4.1 OH per nm²", "r²SCAN+rVV10": -0.75, "rev-vdW-DF2": -0.66, "optB88-vdW": -0.98, "HSE06-D3(BJ)": -0.89}, {"member": "amorphous Si₃N₄ with 4.3 NH₂ and 4.3 NH per nm²", "r²SCAN+rVV10": -1.63, "rev-vdW-DF2": -1.46, "optB88-vdW": -1.76, "HSE06-D3(BJ)": -1.67}, {"member": "bare Mo(110)", "r²SCAN+rVV10": -7.4, "rev-vdW-DF2": -6.84, "optB88-vdW": -6.88}]}, {"quantity": "the energy of the fastest reaction's top on the layer with one molecule missing, from the reactants, in eV", "methods_and_checks": ["Plane-wave PAW DFT on slabs in the DFT code. Learned potentials proposed the structures, r²SCAN+rVV10 converged them, and any other method is a single point on those. Energies have no zero-point terms. Each member has the fastest of its searched reactions, by transition-state theory at 250 °C and 10 Pa, so the sort can change along the series. A product can fall back until its by-product leaves, or until a further step uses it up, which is assumed to take a second. An H atom that splits off an arriving molecule on a metal is assumed not to return. The layer is one packing in a small periodic cell, on an ideal slab, and a missing molecule repeats in every cell. A real layer has a range of gaps, and boundaries and dirt, and can spread aside to make room. A co-reactant can also change it, as by hydrolysing a silane's remaining ligands. So these numbers don't say whether a real film grows. No barrier in a layer has been checked against a measurement. Forty cases on layers were searched again, from another seed and with twice the effort. In r²SCAN+rVV10, 76 bound states moved by 0.06 eV on average (5% of the binding), and three were lower by 0.2 to 0.9 eV. 126 reactions' tops moved by 0.15 eV (13% of their mean distance from the gas's level): 12 were lower by 0.2 to 1.3 eV, and 14 higher by 0.2 to 1.0. So the fastest rate at 250 °C moved over a hundredfold on 17 of 75 faces. Both searches share their potentials and their rules for sites, and can miss the same path. These are calculated steps on ideal slabs, and no forecast of whether or where a film grows, even where the methods agree. A rule that we built on such steps called 22 of 50 published cases of selective deposition rightly (44%), where always saying “no selectivity” gets 25."], "members": [{"member": "amorphous Al₂O₃ with 7.2 OH per nm²", "note": "O–[C₆H₁₂BO₂]* + MoCl₅ → O–MoCl₄* + [C₆H₁₂BO₂]Cl, where the inhibitor's group is in square brackets.", "r²SCAN+rVV10": -0.32, "rev-vdW-DF2": -0.13, "optB88-vdW": -0.42, "HSE06-D3(BJ)": -0.47}, {"member": "amorphous SiO₂ with 4.1 OH per nm²", "note": "O–H* + MoCl₅ → O–MoCl₄* + HCl.", "r²SCAN+rVV10": 0.29, "rev-vdW-DF2": 0.43, "optB88-vdW": 0.17, "HSE06-D3(BJ)": 0.29}, {"member": "amorphous Si₃N₄ with 4.3 NH₂ and 4.3 NH per nm²", "note": "N–H* + MoCl₅ → N–MoCl₄* + HCl.", "r²SCAN+rVV10": -1.06, "rev-vdW-DF2": -0.9, "optB88-vdW": -1.17, "HSE06-D3(BJ)": -1.29}, {"member": "bare Mo(110)", "note": "MoCl₅ → MoCl₄* + Cl*, where the product has changes beyond this equation (1 more Cl parted from the Mo). It's taken to have no barrier, which DFT didn't test. Somewhere on its path other bonds changed too, or an inhibitor was pushed up."}]}]}